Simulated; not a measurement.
{"property": "cleavage with guests", "host": "Si", "host_structure": "diamond-cubic", "plane": "(1 1 1)", "guest": "N on Si sites", "coverage": "1.95 per nm², which is 1 in 4 of the plane's own cells", "series": ["The cleavage of diamond-cubic Si on (1 1 1), with guests on Si sites, 1 in 4 cells", "The cleavage of diamond-cubic Si on (1 1 1), with N on Si sites"], "definition": "The guests lie in an ordered sheet at the cut. The work of separation is the energy to part the crystal at a cut, per unit area, and so is the sum of the two new faces' energies. The rigid one moves the two sides apart with no atom relaxed, and the traction is its slope with the opening. The relaxed work's change for each guest is the guest's energy on the new face less that in the crystal, which is the segregation energy in Rice and Wang's theory of embrittlement. A negative one weakens the crystal. The number of guests is fixed, as in a fast fracture, and every cell is neutral. The relaxed work takes them from their lowest form in the crystal to their lowest on a face, and the rigid one parts the crystal as it has relaxed around them. The rigid values are those of one cut. The cut one layer further along, or one that leaves the guests on the other half, can be weaker. Other defects of the same atoms in the crystal, such as an interstitial guest beside a vacancy, weren't searched, and may be lower. The z axis is the plane's normal, so a slab's upper face is (1 1 1).", "method": "r²SCAN in VASP 6.6.1 (a patched build), on 48 sites that are 18.8 Å thick, in a cell of 7.69 × 7.69 Å at 60°, with about 12.5 Å of vacuum once they're apart. The learned potential PET-MAD ranked the plane's cuts, of which r²SCAN's lowest was taken, and searched the clean faces for a reconstruction in this cell. It then relaxed the guest from the faces' outermost Si sites, and from each sort of Si site in the crystal, in 101 relaxations. r²SCAN relaxed the lowest forms, and every value and structure here is DFT's. In the crystal the plane's lattice and the cell's lean were held, and its height relaxed on the coarser mesh, so the traction at no opening isn't quite zero. Moments were tried with the guest in the crystal and on a face. Proposed forms in which a layer peels off, or a whole dense plane of a clean face slides onto other sites, were left out, since in a metastable crystal they begin another phase. The slab's middle, with 16 of its atoms, was held as in the crystal. The rest was relaxed on 9 k-points, and the energy is on 25 k-points, with Gaussian smearing of 0.1 eV and, where its faces differ, a dipole correction. A relaxation had that only if the slab has a gap and its two vacuum levels differ by over 1 eV. The closed cell has the same points in the plane, and its cut was opened by lengthening its third vector, with fewer points along that as it opens. All values are from plane waves to 600 eV and the PAW datasets Si and N_GW_new. Stresses were corrected for the basis's Pulay stress. Moments, parallel on each face, were tried on the atoms that lose bonds, in the rigid cut and in any low slab with a gap under 0.6 eV. A magnetic state is given if it's over 4 meV lower, so where moments are just setting in, a traction can be too high by a few per cent of the peak. PBEsol and r²SCAN+rVV10 repeated the key energies, and the traction at r²SCAN's peak, as single points on its structures, strained to their own lattices, but for r²SCAN+rVV10, which is on r²SCAN's. HSE06 repeated the relaxed work on the unstrained structures and 4 k-points, with r²SCAN's change to the finer mesh added. The other functionals had the starting moments of r²SCAN's magnetic states, and tried no others. Bader's charges are from critic2. Its grid moves them by up to 0.07 e among the perfect crystal's like atoms, whose mean is given. In Si's buckled faces they make the raised atoms positive, though those are usually held to take the electrons, so they aren't a measure of how the dangling bonds are filled. Neighbours are listed out to 2.87 Å, or to 1.22 times the nearest one's distance if that is more, and gaps are those on the k-mesh. There is no spin–orbit coupling, zero-point motion or temperature.", "known_errors": "Values of this sort haven't been checked against measurements. In a few tests, a finer k-mesh, a thicker slab or single points in a second code, our DFT code, moved a guest's change in the relaxed work by about 0.01 eV, or under 1% of its cell's work. A harder search of 9 random cases moved none by over 0.01 eV. Those forms are included, but a face, or a guest on a site, may have a lower one too. The changes in the rigid work and the traction depend far more on the guest's form, and on how it lies to the cut: with N in AlN, two equally low forms give the first as 0.0 and −1.0 eV. ", "doubts": ["Some of these results are doubtful; see the notes after them."], "change_in_the_relaxed_work_eV_per_guest": {"r2SCAN": -1.41, "PBEsol": -1.28, "r2SCAN+rVV10": -1.38, "HSE06": -1.64}, "agreement_on_that_change": "The methods agree on the sign. They span 0.36 eV, or 25% of their mean size.", "change_in_the_relaxed_work_percent": {"r2SCAN": -14.6, "PBEsol": -14.1, "r2SCAN+rVV10": -13.0, "HSE06": -16.8}, "change_in_the_rigid_work_eV_per_guest": {"r2SCAN": -0.29, "PBEsol": -0.46, "r2SCAN+rVV10": -0.26}, "change_in_the_peak_traction_percent": {"r2SCAN": 7.7, "PBEsol": 7.1, "r2SCAN+rVV10": 7.6}, "agreement_on_the_traction's_change": "The methods agree on the sign. They span 0.6 percentage points, or 8% of their mean size.", "relaxed_work_of_separation_J_per_m2": {"with_guests": {"r2SCAN": 2.59, "PBEsol": 2.44, "r2SCAN+rVV10": 2.87, "HSE06": 2.55}, "clean": {"r2SCAN": 3.03, "PBEsol": 2.84, "r2SCAN+rVV10": 3.3, "HSE06": 3.06}}, "peak_traction_GPa": {"with_guests": {"r2SCAN": 24.0, "PBEsol": 22.9, "r2SCAN+rVV10": 24.5}, "clean": {"r2SCAN": 22.2, "PBEsol": 21.4, "r2SCAN+rVV10": 22.7}}, "cut": {"bonds_broken_in_the_cell": "4 Si–Si of 2.36 Å", "outermost_atoms": "4 Si on both faces", "gap_between_its_atomic_planes_ang": 2.36}, "perfect_crystal_r2SCAN": {"space_group": "Fd-3m (227)", "conventional_cell_to_which_the_indices_refer": {"a_ang": 5.44}, "gap_eV": 0.8, "atoms": [{"element": "Si", "neighbours_ang": "4 Si at 2.356", "bader_charge_e": 0.0}]}, "guest_in_the_crystal_r2SCAN": {"distance_from_the_cut's_middle_ang": 1.01, "neighbours_ang": "1 Si at 1.828, 2 Si at 1.863", "bader_charge_e": -2.18, "moment_muB": 0.06, "expansion_along_the_normal_ang": -0.23, "gap_eV": 0.0, "starts_on_the_coarser_mesh": [{"start": "one of the search's", "energy_eV": 0.22, "distance_from_the_cut's_middle_ang": 1.13, "neighbours_ang": "1 Si at 1.917, 3 Si at 2.109"}, {"start": "one of the search's", "energy_eV": 0.06, "distance_from_the_cut's_middle_ang": 1.01, "neighbours_ang": "1 Si at 1.832, 2 Si at 1.866"}, {"start": "a trial of moments on every atom", "energy_eV": 0.2, "distance_from_the_cut's_middle_ang": 1.13, "neighbours_ang": "1 Si at 1.917, 3 Si at 2.109", "moment_muB": 0.05}, {"start": "a trial of moments on every atom", "ended": "as the one given"}, {"start": "a shake of the best", "energy_eV": 0.0}], "structure": {"cell_ang": [[7.693, 0.0, 0.0], [3.847, 6.663, 0.0], [0.0, 0.0, 18.614]], "atoms_ang": ["Si 2.072 1.168 0.805", "Si 3.896 2.221 1.886", "Si 3.867 2.204 4.228", "Si 5.817 3.330 4.925", "Si 5.775 3.306 7.315", "Si 7.687 4.410 8.126", "Si 7.651 4.389 10.476", "Si 9.547 5.484 11.325", "Si 9.490 5.451 13.742", "Si 11.461 6.589 14.327", "Si 11.229 6.455 16.610", "Si 3.902 4.455 1.166", "Si 5.825 5.639 1.793", "Si 5.800 5.588 4.169", "Si 7.717 6.653 5.013", "Si 7.693 6.634 7.359", "Si 9.618 7.742 8.132", "Si 9.591 7.710 10.499", "Si 11.515 8.832 11.256", "Si 11.500 8.820 13.601", "Si 13.431 9.841 14.488", "Si 13.532 9.643 16.868", "Si 15.365 10.992 17.460", "Si 5.834 1.109 1.166", "Si 7.821 2.183 1.793", "Si 7.764 2.187 4.169", "Si 9.645 3.314 5.013", "Si 9.617 3.303 7.359", "Si 11.538 4.415 8.132", "Si 11.497 4.408 10.499", "Si 13.431 5.514 11.256", "Si 13.413 5.506 13.601", "Si 15.263 6.668 14.488", "Si 15.142 6.855 16.868", "Si 17.226 7.768 17.460", "Si 7.722 4.430 1.152", "Si 9.651 5.544 1.913", "Si 9.642 5.539 4.250", "Si 11.569 6.651 5.003", "Si 11.545 6.637 7.352", "Si 13.463 7.744 8.133", "Si 13.443 7.733 10.476", "Si 15.364 8.842 11.249", "Si 15.353 8.835 13.589", "Si 17.278 9.947 14.365", "Si 17.342 9.984 16.701", "Si 19.272 11.098 17.448", "N 13.838 7.961 17.609"]}}, "guest_on_a_face_r2SCAN": {"face": "upper", "height_over_the_host's_outermost_atom_ang": -0.74, "neighbours_ang": "1 Si at 1.718, 1 Si at 1.776, 1 Si at 1.832", "bader_charge_e": -2.21, "moment_muB": 0.01, "slab_gap_eV": 0.28, "ionisation_energy_of_the_highest_filled_level_which_may_be_a_surface_state_eV": {"upper_face": 4.86, "lower_face": 4.91}, "moment_muB_per_cell": 1.0, "starts_on_the_coarser_mesh": [{"start": "one of the search's", "energy_eV": 0.21, "face": "upper", "height_over_the_host's_outermost_atom_ang": 0.14, "neighbours_ang": "3 Si at 1.849"}, {"start": "one of the search's", "energy_eV": 0.18, "face": "upper", "height_over_the_host's_outermost_atom_ang": -0.72, "neighbours_ang": "1 Si at 1.722, 1 Si at 1.771, 1 Si at 1.821"}, {"start": "one of the search's", "energy_eV": 0.35, "face": "upper", "height_over_the_host's_outermost_atom_ang": -0.54, "neighbours_ang": "2 Si at 1.832, 1 Si at 1.932"}, {"start": "one of the search's", "energy_eV": 0.43, "face": "upper", "height_over_the_host's_outermost_atom_ang": -0.52, "neighbours_ang": "1 Si at 1.822, 1 Si at 1.849, 1 Si at 1.887"}, {"start": "a trial of moments", "energy_eV": 0.07, "face": "upper", "height_over_the_host's_outermost_atom_ang": -0.06, "neighbours_ang": "3 Si at 1.872", "moment_muB": -0.01}, {"start": "a trial of moments on every atom", "energy_eV": 0.07, "face": "upper", "height_over_the_host's_outermost_atom_ang": -0.05, "neighbours_ang": "3 Si at 1.873", "moment_muB": -0.01}, {"start": "a trial of moments", "ended": "as the one given"}, {"start": "a trial of moments on the proposal", "energy_eV": 0.02, "face": "upper", "height_over_the_host's_outermost_atom_ang": -0.3, "neighbours_ang": "3 Si at 1.900", "moment_muB": 0.02}, {"start": "a trial of moments on the proposal", "energy_eV": 0.02, "face": "upper", "height_over_the_host's_outermost_atom_ang": -0.74, "neighbours_ang": "1 Si at 1.718, 1 Si at 1.775, 1 Si at 1.832", "moment_muB": 0.01}, {"start": "a trial of moments on the proposal", "energy_eV": 0.35, "face": "upper", "height_over_the_host's_outermost_atom_ang": -0.54, "neighbours_ang": "2 Si at 1.832, 1 Si at 1.935"}, {"start": "a trial of moments on the proposal", "energy_eV": 0.44, "face": "upper", "height_over_the_host's_outermost_atom_ang": -0.52, "neighbours_ang": "1 Si at 1.823, 1 Si at 1.851, 1 Si at 1.885"}, {"start": "a shake of the best", "energy_eV": 0.0}, {"start": "a shake of a magnetic form", "energy_eV": 0.02, "face": "upper", "height_over_the_host's_outermost_atom_ang": -0.3, "neighbours_ang": "3 Si at 1.900", "moment_muB": 0.02}], "structure": {"cell_ang": [[7.693, 0.0, 0.0], [3.847, 6.663, 0.0], [0.0, 0.0, 29.0]], "atoms_ang": ["Si 1.923 0.014 6.338", "Si 3.847 1.139 5.852", "Si 3.845 2.282 9.402", "Si 5.768 3.316 10.250", "Si 5.770 3.331 12.532", "Si 7.693 4.442 13.317", "Si 7.693 4.442 15.672", "Si 9.617 5.552 16.458", "Si 9.543 5.555 18.766", "Si 11.429 6.636 19.586", "Si 13.702 8.005 22.813", "Si 3.846 3.111 7.168", "Si 5.770 4.499 7.118", "Si 5.770 5.481 9.336", "Si 7.694 6.652 10.077", "Si 7.693 6.663 12.532", "Si 9.617 7.773 13.317", "Si 9.617 7.773 15.672", "Si 11.540 8.883 16.458", "Si 11.592 8.896 18.897", "Si 13.575 10.040 19.629", "Si 14.435 10.414 21.847", "Si 14.888 12.956 21.899", "Si 5.770 0.014 6.338", "Si 7.693 1.139 5.852", "Si 7.692 2.282 9.404", "Si 9.616 3.316 10.250", "Si 9.617 3.331 12.532", "Si 11.540 4.442 13.317", "Si 11.540 4.442 15.672", "Si 13.463 5.552 16.458", "Si 13.408 5.570 18.838", "Si 15.346 6.688 19.627", "Si 17.371 7.730 23.175", "Si 16.793 9.764 21.914", "Si 7.693 3.110 7.169", "Si 9.616 4.499 7.118", "Si 9.617 5.481 9.335", "Si 11.540 6.652 10.077", "Si 11.540 6.663 12.532", "Si 13.463 7.773 13.317", "Si 13.463 7.773 15.672", "Si 15.387 8.883 16.458", "Si 15.423 8.887 18.773", "Si 17.324 10.000 19.602", "Si 17.737 11.910 22.369", "Si 19.421 13.516 21.998", "N 12.720 6.504 22.439"]}}, "clean_slab_r2SCAN": {"ionisation_energy_of_the_highest_filled_level_which_may_be_a_surface_state_eV": 4.97, "largest_move_from_the_crystal's_sites_ang": 1.62, "gain_over_the_plane's_own_cell_by_reconstructing_J_per_m2": 0.12}, "rigid_opening_with_guests_r2SCAN": {"columns": ["opening_ang", "energy_J_per_m2", "traction_GPa", "gap_eV", "largest_moment_muB"], "rows": ["0 | 0.0 | 0.1 | 0.0 | 0.18", "0.25 | 0.304 | 20.1 | 0.0 | 0.15", "0.45 | 0.755 | 23.9 | 0.0 | 0.11", "0.49 | 0.851 | 24.0 | 0.0 | 0.1", "0.65 | 1.229 | 22.8 | 0.0 | –", "0.9 | 1.748 | 18.4 | 0.0 | 0.14", "1.4 | 2.485 | 11.6 | 0.15 | 0.24", "2.2 | 2.958 | 2.51 | 0.0 | 0.26", "apart | 3.102 | – | 0.16 | 0.26"]}, "rigid_opening_clean_r2SCAN": {"columns": ["opening_ang", "energy_J_per_m2", "traction_GPa", "gap_eV", "largest_moment_muB"], "rows": ["0 | 0.0 | 0.01 | 0.81 | –", "0.25 | 0.252 | 17.1 | 0.78 | –", "0.45 | 0.648 | 21.6 | 0.74 | –", "0.6 | 0.979 | 22.2 | 0.7 | –", "0.65 | 1.09 | 22.2 | 0.68 | –", "0.9 | 1.627 | 20.5 | 0.51 | –", "1.4 | 2.517 | 13.9 | 0.2 | 0.09", "2.2 | 3.052 | 2.63 | 0.53 | 0.24", "apart | 3.193 | – | 0.68 | 0.26"]}, "notes_on_the_results": {"doubts": ["From either of two starts, a single point for PBEsol's value kept under half the moments of the state that it repeats, so it may be another magnetic state's.", "The clean slab's relaxation reaches its held middle, whose bonds changed by up to 4.2% and whose forces reach 0.6 eV/Å. So a thicker slab may give a lower work."]}, "run_times": ["r²SCAN relaxation of the crystal, in VASP (2 atoms): 70 s on 16 vCPUs (AMD EPYC).", "a search of cuts and their faces on the learned potential PET-MAD (12 atoms): 92 s on 16 vCPUs (AMD EPYC).", "r²SCAN relaxation of a slab, in VASP, 2 runs (12 atoms): 86 to 318 s each on 16 vCPUs (AMD EPYC).", "r²SCAN relaxation of a slab, from a shake, in VASP (12 atoms): 446 s on 16 vCPUs (AMD EPYC).", "a search of faces in a wider cell on the learned potential PET-MAD (48 atoms): 636 s on 16 vCPUs (AMD EPYC).", "r²SCAN relaxation of a slab, in VASP, 13 runs (48 atoms): 457 to 3,362 s each on 32 vCPUs (AMD EPYC, Intel Xeon).", "r²SCAN trial of moments, in VASP, 5 runs (48 atoms): 855 to 1,218 s each on 32 vCPUs (AMD EPYC).", "r²SCAN relaxation of a slab, from a shake, in VASP, 3 runs (48 atoms): 755 to 2,640 s each on 32 vCPUs (AMD EPYC, Intel Xeon).", "a search of a guest's sites on the learned potential PET-MAD (48 atoms): 457 s on 16 vCPUs (AMD EPYC).", "r²SCAN single point of the closed cell, in VASP, 6 runs (48 atoms): 81 to 1,239 s each on 32 vCPUs (AMD EPYC).", "r²SCAN single point of a slab, in VASP, 7 runs (48 atoms): 183 to 4,204 s each on 32 vCPUs (AMD EPYC).", "r²SCAN single point of a partly opened cut, in VASP, 21 runs (48 atoms): 276 to 7,911 s each on 32 vCPUs (AMD EPYC, Intel Xeon).", "PBEsol relaxation of the crystal, in VASP (2 atoms): 32 s on 16 vCPUs (AMD EPYC).", "PBEsol single point of the closed cell, in VASP, 3 runs (48 atoms): 170 to 724 s each on 32 vCPUs (AMD EPYC).", "PBEsol single point of a slab, in VASP, 5 runs (48 atoms): 252 to 2,495 s each on 32 vCPUs (AMD EPYC, Intel Xeon).", "PBEsol single point of a partly opened cut, in VASP, 3 runs (48 atoms): 192 to 572 s each on 32 vCPUs (AMD EPYC, Intel Xeon).", "r²SCAN+rVV10 single point of the closed cell, in VASP, 2 runs (48 atoms): 170 to 1,091 s each on 32 vCPUs (AMD EPYC).", "r²SCAN+rVV10 single point of a slab, in VASP, 4 runs (48 atoms): 531 to 2,240 s each on 32 vCPUs (AMD EPYC).", "r²SCAN+rVV10 single point of a partly opened cut, in VASP, 2 runs (48 atoms): 390 to 1,225 s each on 32 vCPUs (AMD EPYC, Intel Xeon).", "HSE06 single point of the closed cell, in VASP, 2 runs (48 atoms): 252 to 1,688 s each on 32 vCPUs (AMD EPYC).", "HSE06 single point of a slab, in VASP, 2 runs (48 atoms): 743 to 2,713 s each on 32 vCPUs (AMD EPYC).", "r²SCAN relaxation of the crystal with its guest, in VASP, 4 runs (48 atoms): 537 to 727 s each on 32 vCPUs (AMD EPYC).", "r²SCAN relaxation of the crystal with its guest, from a shake, in VASP (48 atoms): 942 s on 32 vCPUs (AMD EPYC)."]}